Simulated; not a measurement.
{"material": "amorphous Si₇₆Al₂₄ oxide", "family": "silicate, aluminate and oxynitride glasses", "design": {"Al": 24, "Mg": 0, "Sr": 0, "La": 0, "Y": 0, "Sc": 0, "Ta": 0, "Ti": 0, "nitrogen": 0}, "nominal_atomic_percent": {"Si": 26.39, "Al": 8.33, "O": 65.28}, "method": "One small cell of this glass, which a learned potential quenched from the melt. r²SCAN in the DFT code relaxed the atoms without spin, in a cell whose volume the potential had set, and HSE06 was run on the result. A gap lies between a cell's highest filled and lowest empty levels at Γ, so tail and defect states count. The formation energy is from the elements' crystals and O₂ and N₂ molecules, with no correction. The quench is many orders of magnitude faster than any real melt's, and the glass has no hydrogen or pores, so a deposited film may be denser or lighter. This composition may crystallise or unmix when it is really melted.", "check_against_measurements": "None of these values has been checked against measurements.", "atoms_in_the_cell": {"Al": 8, "O": 54, "Si": 21}, "shows_crystalline_order": false, "formation_energy_ev_per_atom": -2.916, "r2scan_gap_ev": 4.161, "hse06_gap_ev": 5.258, "relaxation": {"converged": true, "steps": 7, "energy_change_ev": -0.149, "largest_force_left_ev_per_angstrom": 0.044}, "structure_from_the_learned_potential": {"cubic_cell_side_angstrom": 10.667, "positions_angstrom": {"Al": [[5.963, 4.589, 3.094], [4.771, 7.298, 4.826], [2.104, 10.498, 8.844], [7.762, 6.95, 9.588], [0.354, 7.561, 9.14], [6.621, 4.736, 7.79], [0.975, 2.748, 8.65], [3.806, 2.49, 3.779]], "O": [[7.238, 0.365, 8.143], [0.529, 6.621, 4.887], [3.013, 2.233, 5.295], [2.385, 0.323, 7.209], [9.676, 4.893, 0.594], [4.827, 2.928, 9.842], [5.861, 10.221, 10.281], [9.226, 0.304, 10.584], [6.417, 1.411, 5.959], [9.274, 2.072, 1.864], [8.908, 2.035, 6.764], [0.035, 6.935, 7.525], [4.556, 5.809, 3.51], [4.074, 8.773, 4.197], [1.892, 6.128, 2.87], [7.724, 8.653, 9.185], [4.847, 0.735, 3.824], [7.462, 5.225, 3.634], [0.799, 10.363, 1.142], [0.919, 1.167, 9.509], [6.356, 6.502, 8.417], [7.005, 5.024, 6.138], [3.602, 5.931, 1.012], [10.32, 0.249, 3.436], [9.688, 7.281, 10.241], [4.369, 7.083, 6.528], [10.018, 6.814, 2.341], [5.432, 8.988, 7.994], [9.112, 2.748, 9.944], [3.173, 3.765, 2.782], [10.151, 4.549, 6.229], [2.418, 0.085, 3.227], [5.565, 3.011, 3.999], [4.036, 7.117, 9.249], [2.763, 2.731, 8.049], [7.684, 1.194, 3.695], [2.906, 4.705, 9.544], [7.016, 1.86, 0.47], [0.177, 4.198, 8.954], [6.962, 3.033, 8.078], [4.596, 1.417, 1.125], [4.341, 9.681, 1.753], [6.479, 7.345, 4.79], [8.274, 5.206, 8.995], [7.663, 6.644, 0.708], [3.284, 10.45, 10.05], [4.835, 4.474, 7.718], [9.905, 2.589, 4.445], [5.752, 3.89, 1.518], [0.74, 2.353, 6.796], [0.952, 8.62, 3.195], [1.641, 6.954, 10.098], [0.633, 9.44, 9.299], [8.827, 6.75, 5.592]], "Si": [[6.588, 9.735, 8.897], [9.251, 6.432, 0.957], [7.442, 6.09, 5.035], [3.045, 6.22, 10.164], [9.44, 4.326, 9.749], [3.927, 10.045, 3.269], [3.257, 5.377, 2.507], [4.506, 10.591, 0.402], [10.001, 2.959, 6.018], [0.64, 7.032, 3.329], [10.24, 6.214, 6.148], [2.358, 1.815, 6.651], [8.601, 1.755, 0.418], [3.951, 3.747, 8.783], [0.939, 10.163, 2.76], [5.016, 7.395, 7.97], [7.359, 1.736, 7.283], [0.105, 10.618, 10.391], [5.581, 2.614, 0.577], [6.254, 1.537, 4.383], [9.285, 1.515, 3.381]]}}, "structure_relaxed_by_dft": {"cubic_cell_side_angstrom": 10.667, "positions_angstrom": {"Al": [[5.989, 4.623, 3.07], [4.777, 7.309, 4.855], [2.131, 10.51, 8.842], [7.753, 6.932, 9.592], [0.35, 7.537, 9.141], [6.632, 4.719, 7.787], [0.958, 2.762, 8.679], [3.806, 2.537, 3.805]], "O": [[7.243, 0.353, 8.144], [0.546, 6.624, 4.879], [2.969, 2.268, 5.301], [2.383, 0.322, 7.196], [9.69, 4.889, 0.6], [4.806, 2.975, 9.843], [5.892, 10.204, 10.291], [9.226, 0.304, 10.575], [6.375, 1.444, 5.988], [9.244, 2.059, 1.86], [8.858, 2.083, 6.75], [0.06, 6.934, 7.515], [4.557, 5.805, 3.487], [4.069, 8.776, 4.204], [1.91, 6.165, 2.845], [7.742, 8.639, 9.201], [4.819, 0.76, 3.839], [7.486, 5.217, 3.636], [0.795, 10.357, 1.147], [0.946, 1.177, 9.539], [6.363, 6.485, 8.398], [7.079, 4.924, 6.14], [3.598, 5.873, 0.981], [10.309, 0.258, 3.437], [9.685, 7.251, 10.227], [4.341, 7.087, 6.54], [10.005, 6.799, 2.345], [5.443, 8.97, 8.009], [9.175, 2.741, 9.932], [3.136, 3.767, 2.785], [10.177, 4.555, 6.209], [2.4, 0.076, 3.239], [5.553, 3.034, 4.01], [4.055, 7.11, 9.257], [2.739, 2.723, 8.058], [7.673, 1.227, 3.729], [2.883, 4.727, 9.486], [7.024, 1.901, 0.403], [0.191, 4.233, 8.955], [6.923, 3.005, 8.149], [4.631, 1.41, 1.105], [4.328, 9.682, 1.756], [6.473, 7.285, 4.847], [8.295, 5.19, 8.995], [7.665, 6.617, 0.71], [3.319, 10.447, 10.036], [4.832, 4.451, 7.662], [9.906, 2.59, 4.439], [5.754, 3.894, 1.511], [0.71, 2.342, 6.821], [0.932, 8.62, 3.187], [1.649, 6.971, 10.106], [0.654, 9.452, 9.299], [8.831, 6.735, 5.607]], "Si": [[6.608, 9.708, 8.896], [9.245, 6.424, 0.955], [7.465, 6.041, 5.057], [3.042, 6.217, 10.147], [9.457, 4.337, 9.759], [3.918, 10.044, 3.279], [3.26, 5.376, 2.492], [4.538, 10.579, 0.405], [9.976, 2.977, 6.014], [0.631, 7.026, 3.316], [10.254, 6.229, 6.138], [2.326, 1.826, 6.657], [8.604, 1.758, 0.391], [3.946, 3.775, 8.749], [0.921, 10.159, 2.765], [5.023, 7.381, 7.966], [7.331, 1.743, 7.313], [0.11, 10.619, 10.384], [5.575, 2.631, 0.555], [6.239, 1.571, 4.41], [9.271, 1.523, 3.383]]}}, "run_times": ["a learned potential's quench at 7 K/ps in LAMMPS, 4 melts to a run, 4 runs (398 to 403 atoms): 3,784 to 4,998 s each on 4 vCPUs (AMD EPYC).", "a learned potential's quench of 6 small cells in LAMMPS (78 atoms): 248 s on 4 vCPUs (AMD EPYC).", "r²SCAN relaxation, 6 runs (78 to 83 atoms): 22 to 67 s each on 16 vCPUs (AMD EPYC, Intel Xeon).", "r²SCAN single point, 6 runs (78 to 83 atoms): 5 to 18 s each on 16 vCPUs (AMD EPYC, Intel Xeon).", "HSE06 single point, 6 runs (78 to 83 atoms): 11 to 22 s each on 16 vCPUs (AMD EPYC, Intel Xeon)."]}